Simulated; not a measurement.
{"formula": "PdAlCr4S8", "space_group": "I-4m2", "property": "magnetic ground state among collinear orders", "method": {"name": "r²SCAN", "program": "dft", "known_error": "On insulators without a U in our tests, it told rightly whether a magnet has a net moment or is an antiferromagnet in 124 of 135, missed measured ordered moments by 0.4 μB on average, and gave an order to 9 of 22 that really have none. Its competing phases and elements may have used one too. Put on one zero, their energies agreed within 0.13 meV per atom in nine of ten, but about one magnetic run in fifty ended in another state."}, "notes": ["The moments are spins alone, and a site's is that within a sphere whose radius is about 0.4 of its atom's shortest bond.", "A label such as S1 counts that element's sites, in the structure's order."], "caution": "Some of these results are doubtful; see the notes after them.", "values": {"magnetic_order": "antiferromagnetic", "kind_of_order_is_decided_in_this_method": true, "net_moment_μB_per_formula_unit": 0.0, "site_moments_μB": {"Pd": [0.44, -0.44], "Cr": [2.68, -2.68], "S1": [0.05, -0.05], "S2": [0.08, -0.08]}, "list_of_orders": [{"order": "spins opposed in none of the Cr–Cr pairs at 3.44 Å and 2/3 at 3.64 Å", "energy_meV_per_magnetic_atom": -7.5}, {"order": "spins opposed in none of the Cr–Cr pairs at 3.44 Å and 2/3 at 3.64 Å (0.1 μB on Pd)", "energy_meV_per_magnetic_atom": -5.9}, {"order": "spins opposed in none of the Cr–Cr pairs at 3.44 Å and 2/3 at 3.64 Å (no moment on Pd)", "energy_meV_per_magnetic_atom": -5.9}, {"order": "parallel spins on Cr with Pd opposed", "energy_meV_per_magnetic_atom": 0}, {"order": "the ground state's order (spins opposed in 2/3 of the Cr–Cr pairs at 3.44 Å and none at 3.64 Å)", "energy_meV_per_magnetic_atom": 9.7}]}, "structure": {"cell": {"a": 7.176, "c": 9.675}, "sites": [["Pd", "2a", 0, 0, 0], ["Al", "2c", 0, 0.5, 0.25], ["Cr", "8i", 0.2609, 0, 0.3715], ["S", "8i", 0.2303, 0, 0.6222], ["S", "8i", 0.2793, 0, 0.1245]], "relaxed_in": "r²SCAN", "starting_structure": "a guess, made by putting other elements into another crystal's structure, and relaxing or resizing it with learned potentials"}, "ground_state": {"method": "r²SCAN", "program": "dft", "energy_above_hull_meV_per_atom": 15}, "notes_on_the_results": {"notes": ["By their coarse meshes of k-points, the list's energies can be several meV off.", "The crystal's relaxation began in space group F-43m with 14 atoms in the primitive cell, and didn't keep that symmetry.", "Spins are opposed in all of the Cr–Cr pairs at 3.38 Å and in none at 3.43 Å. The spins form (001) layers 2.5 Å apart, two up and two down. In the usual cubic axes of the undistorted crystal, they are (100) layers.", "This is the lowest state found from 24 collinear starts. The list's distances and energies, per Cr, are from rougher runs with fewer k-points, on the structure to which parallel spins first relaxed. With the two compared states relaxed and with the full k-points, this state lies 1.6 meV per Cr below the state whose large Cr spins are parallel. The order that is lowest in the list was relaxed too, and ended clearly higher. The list leaves out further states, from +8.9 up.", "This order ends lower than in the list, after a relaxation that strains the crystal by up to 3.4% and shifts atoms by up to 0.13 Å.", "The starting structure's symmetry leaves electrons in a partly filled degenerate level, which this order's lower symmetry splits. Parallel spins weren't found with the same distortion, so the small difference between the two may hold more than a coupling of the spins.", "Without a U, the gap in r²SCAN of a compound with moments on an open d shell can be several times too narrow."]}}